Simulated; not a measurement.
{"material": "Fm-3m KBr(100) on I222 Ag₂BaSnSe₄(001)", "family": "junctions of semiconductors and insulators", "design": {"substrate": "Ag2BaSnSe4", "film": "KBr", "fit": 1}, "method": "One abrupt interface between two stoichiometric slabs in vacuum, at 0 K, with the film strained to the substrate. Indices are on the axes of each space group's standard setting. Each crystal was relaxed beforehand in r²SCAN+rVV10 in VASP. The learned potential PET-MAD ranked its faces and endings, and with D3 chose the arrangement, and but for magnetic metals and some other magnets set the film's thinning and inner displacements and each slab's far face, which DFT holds as they are. r²SCAN+rVV10 in our DFT code (PAW, 480 eV, dipole correction) relaxed up to 6 Å on each side of the interface, and the same atoms of each slab alone, for up to three pairs of endings. The values are those of the pair with the highest work of separation less the cost of its two cuts, which is the potential's less what the bare slabs gain in DFT. Band edges are those of the unstrained bulk crystals in HSE06, plus any spin–orbit shift from r²SCAN in VASP, lined up by the atoms' potentials in each slab's middle, and followed to the interface along any field there.", "check_against_measurements": {"summary": "The valence offsets were compared with published measurements on 103 pairs, whatever face was measured, and the conduction offsets on 40, many of them derived from measured gaps. They were 0.91 and 0.93 eV off (root mean square). Half of the valence offsets were within 0.38 eV, but 19 missed by over 1 eV, and the worst by 3.9 eV. Sorted afterwards, those with a face that is said to be made neutral by a partly filled plane, or with a warning of a field, did no better than predicting no change, and those with a gap of over 6 eV were about 1.2 eV off. The work and the dipole are unchecked. About a fifth of the library was added after this comparison: most of its magnets, ordered alloys and semimetals, every crystal of over 24 atoms, and those with Pr, Nd or a noble gas.", "properties": {"valence offset": {"bar": "missed, with a mean error in a change of 0.92 eV, against a bar of 0.35 and 1.76 for predicting no change", "least_change_taken_as_resolved": "0.95 eV"}, "conduction offset": {"bar": "missed, with a mean error in a change of 0.70 eV, against a bar of 0.35 and 1.42 for predicting no change", "least_change_taken_as_resolved": "0.95 eV"}}}, "known_limit": "Our DFT code often warns that a k-mesh, which is shifted off Γ, lacks the crystal's symmetry. For 107 bulk crystals with that warning, the HSE06 gaps were within 0.1 eV of VASP's. Its effect on the slabs is untested.", "warnings": ["Nothing tests how far the two crystals would react in time, or whether this interface could be grown. Other faces, endings or oxygen contents can give very different values."], "caution": "Some of these results are doubtful; see the notes after them.", "substrate": {"formula": "Ag2BaSnSe4", "space_group": "I222", "lattice_lengths_A": [7.139, 7.479, 8.349], "face": "(001)", "cells_in_the_ending": 1, "outer_planes_before_relaxing": "AgSe₂, BaSn at 1.5 Å, AgSe₂ at 3.0 Å", "on_the_relaxed_bare_face": "each element's outermost atom lies at a depth of 0.0 Å for Se, 0.2 Å for Ag, 1.3 Å for Sn and 1.6 Å for Ba", "hse06_gap_eV": 0.87, "r2scan_rvv10_gap_without_spin_orbit_coupling_eV": 0.39, "spin_orbit_coupling_included": true, "bare_ionisation_energy_eV": 4.88, "bare_electron_affinity_eV": 4.01}, "film": {"formula": "KBr", "space_group": "Fm-3m", "lattice_lengths_A": [6.545, 6.545, 6.545], "face": "(100)", "cells_in_the_ending": 1, "outer_planes_before_relaxing": "KBr, KBr at 3.3 Å", "on_the_relaxed_bare_face": "each element's outermost atom lies at a depth of 0.0 Å for Br and 0.0 Å for K", "note": "The lattice lengths are the unstrained crystal's, and the bare levels the strained film's.", "hse06_gap_eV": 5.52, "r2scan_rvv10_gap_without_spin_orbit_coupling_eV": 5.05, "spin_orbit_coupling_included": true, "bare_ionisation_energy_eV": 6.5, "bare_electron_affinity_eV": 0.99}, "fit": "5 cells of KBr(100) on 2 of Ag₂BaSnSe₄(001), with [01-3] along [110], in 106.8 Å² and 156 atoms; the film is strained by +2.2% and −2.4% in the plane and +0.3% along its normal", "values": {"valence_offset_eV": -2.64, "conduction_offset_eV": 2.0, "work_of_separation_J_per_m2": 0.22, "shortest_distance_across_A": 3.12, "interface_dipole_eV": -1.02, "alignment": "straddling (type I), with the lower conduction edge in Ag₂BaSnSe₄ and the higher valence edge in Ag₂BaSnSe₄"}, "standard_errors": {}, "definitions": {"valence_offset_eV": "The film's valence edge less the substrate's.", "conduction_offset_eV": "The film's conduction edge less the substrate's.", "work_of_separation_J_per_m2": "The energy to part the interface into two relaxed slabs, with the film still strained.", "shortest_distance_across_A": "The shortest distance between an atom of the substrate and one of the film.", "interface_dipole_eV": "How far joining raises the film's levels against the substrate's, from where a common vacuum level puts them."}, "search": ["the learned potential PET-MAD, with D3's dispersion, relaxed 32 placings, and has a work of separation of 0.23 J/m² for this one", "Ag₂BaSnSe₄ ends, before relaxing and in one cell of its face, in AgSe₂, BaSn at 1.5 Å, AgSe₂ at 3.0 Å", "KBr ends, before relaxing and in one cell of its face, in KBr, KBr at 3.3 Å"], "other_endings": [], "bonding": "shortest distance across 3.12 Å (Br–Ag, the film's atom first); contacts within 1.17 times their covalent radii and 0.7 Å of both atoms' shortest: Br–Ba 0.9 per nm² at 3.31 Å, K–Se 4.7 per nm² at 3.33–3.73 Å, K–Ag 0.9 per nm² at 3.43 Å", "structure": {"cell_A": [[7.139, 7.479, 0.0], [-7.139, 7.479, 0.0], [0.0, 0.0, 57.6]], "symbols": "Ag Se Se Ba Sn Se Se Ag Ag Se Se Ba Sn Se Se Ag Ag Se Se Ba Sn Se Se Ag Ag Se Se Ba Sn Se Se Ag Ag Se Se Ba Sn Se Se Ag Ag Se Se Ba Sn Se Se Ag Ag Se Se Ba Sn Se Se Ag Ag Se Se Ba Sn Se Se Ag Ag Se Se Ba Sn Se Se Ag Ag Se Se Ba Sn Se Se Ag Ag Se Se Ba Sn Se Se Ag Ag Se Se Ba Sn Se Se Ag K Br K Br K Br K Br K Br K Br K Br K Br K Br K Br K Br K Br K Br K Br K Br K Br K Br K Br K Br K Br K Br K Br K Br K Br K Br K Br K Br K Br K Br K Br", "substrate_atoms": 96, "positions_from_the_learned_potential_A": [[-0.01, 0.02, 7.3], [-2.0, 8.98, 7.15], [1.98, 6.0, 7.15], [-0.0, 3.74, 8.76], [-3.58, 7.49, 8.47], [4.99, 6.0, 10.02], [-5.0, 8.97, 10.03], [0.0, 0.0, 10.22], [3.57, 3.75, 11.26], [1.46, 5.24, 11.35], [-1.46, 9.72, 11.36], [-3.57, 7.48, 12.79], [0.0, 3.74, 12.79], [1.46, 2.26, 14.24], [-1.46, 12.7, 14.24], [3.57, 3.74, 14.28], [0.0, 0.0, 15.47], [-2.1, 8.96, 15.51], [2.1, 6.0, 15.51], [0.0, 3.74, 16.96], [-3.57, 7.48, 16.96], [5.03, 6.0, 18.42], [-5.03, 8.96, 18.42], [0.0, 0.0, 18.45], [3.57, 3.74, 19.65], [1.46, 5.22, 19.68], [-1.46, 9.74, 19.68], [-3.57, 7.48, 21.14], [0.0, 3.74, 21.14], [1.46, 2.26, 22.59], [-1.46, 12.7, 22.59], [3.57, 3.74, 22.63], [7.14, 7.48, 23.82], [-2.1, 8.96, 23.86], [2.1, 6.0, 23.86], [0.0, 3.74, 25.31], [-3.57, 7.48, 25.31], [5.04, 5.98, 26.75], [-5.05, 8.97, 26.74], [-0.0, 7.48, 26.84], [3.53, 3.77, 27.8], [1.44, 5.3, 28.1], [-1.52, 9.68, 28.01], [-3.66, 7.45, 29.32], [-0.02, 3.82, 29.58], [1.52, 2.37, 31.01], [-1.49, 12.59, 30.91], [-3.53, 11.17, 30.7], [-0.01, 7.49, 7.3], [5.14, 8.98, 7.15], [-5.15, 6.0, 7.15], [-0.0, 11.22, 8.76], [3.56, 7.49, 8.47], [-2.15, 6.0, 10.02], [2.14, 8.97, 10.03], [0.0, 7.48, 10.22], [-3.57, 3.75, 11.26], [1.46, 12.72, 11.35], [-1.46, 2.24, 11.36], [3.57, 7.48, 12.79], [0.0, 11.22, 12.79], [1.46, 9.74, 14.24], [-1.46, 5.22, 14.24], [3.57, 11.22, 14.28], [0.0, 7.48, 15.47], [5.03, 8.96, 15.51], [-5.03, 6.0, 15.51], [0.0, 11.22, 16.96], [3.57, 7.48, 16.96], [-2.1, 6.0, 18.42], [2.1, 8.96, 18.42], [0.0, 7.48, 18.45], [3.57, 11.22, 19.65], [1.46, 12.7, 19.68], [-1.46, 2.26, 19.68], [3.57, 7.48, 21.14], [0.0, 11.22, 21.14], [1.46, 9.74, 22.59], [-1.46, 5.22, 22.59], [3.57, 11.22, 22.63], [0.0, 7.48, 23.82], [5.03, 8.96, 23.86], [-5.03, 6.0, 23.86], [0.0, 11.22, 25.31], [3.57, 7.48, 25.31], [-2.13, 5.98, 26.76], [2.13, 8.96, 26.78], [-0.01, 14.94, 26.85], [3.57, 11.18, 27.97], [1.41, 12.64, 28.06], [-1.39, 2.27, 28.08], [3.72, 7.48, 29.52], [-0.01, 11.09, 29.53], [1.52, 9.56, 30.82], [-1.69, 5.22, 30.92], [3.46, 11.15, 30.99], [-5.48, 8.51, 50.42], [-1.2, 2.53, 50.45], [3.08, 4.02, 47.18], [-5.48, 8.51, 47.16], [-5.48, 8.5, 43.89], [-2.62, 7.01, 43.89], [3.09, 4.02, 40.61], [-5.48, 8.5, 40.61], [-5.48, 8.48, 37.35], [-1.2, 2.51, 37.23], [2.96, 3.76, 34.04], [-5.46, 8.24, 34.21], [4.51, 7.01, 50.42], [1.66, 8.51, 50.45], [-1.2, 2.53, 47.18], [4.51, 7.02, 47.16], [4.52, 7.01, 43.89], [0.23, 12.99, 43.89], [-1.19, 2.52, 40.61], [4.52, 7.01, 40.61], [4.52, 7.03, 37.35], [1.7, 8.52, 37.34], [-0.99, 2.76, 33.72], [4.36, 7.69, 32.77], [3.09, 11.5, 50.42], [0.23, 13.0, 50.45], [-2.63, 7.02, 47.18], [3.08, 11.5, 47.16], [3.09, 11.5, 43.89], [-1.19, 2.52, 43.89], [-2.62, 7.01, 40.61], [3.09, 11.5, 40.61], [3.09, 11.52, 37.3], [0.18, 12.97, 37.28], [-2.48, 6.93, 34.13], [3.11, 11.58, 34.07], [-1.2, 10.0, 50.42], [3.09, 4.02, 50.45], [0.23, 13.0, 47.18], [-1.2, 10.01, 47.16], [-1.19, 10.0, 43.89], [1.66, 8.5, 43.89], [0.23, 12.99, 40.61], [-1.19, 10.0, 40.61], [-1.19, 9.98, 37.35], [3.11, 4.04, 37.33], [0.13, 12.93, 33.86], [-1.31, 9.97, 34.15], [0.23, 5.52, 50.42], [-2.62, 7.02, 50.45], [1.65, 8.51, 47.18], [0.23, 5.52, 47.16], [0.23, 5.51, 43.89], [3.09, 4.02, 43.89], [1.66, 8.5, 40.61], [0.23, 5.51, 40.61], [0.24, 5.51, 37.38], [-2.61, 7.0, 37.39], [1.58, 8.67, 34.03], [0.46, 5.64, 34.23]], "relaxed_positions_A": [[-0.01, 0.02, 7.3], [-2.0, 8.98, 7.15], [1.98, 6.0, 7.15], [-0.0, 3.74, 8.76], [-3.58, 7.49, 8.47], [4.99, 6.0, 10.02], [-5.0, 8.97, 10.03], [0.0, 0.0, 10.22], [3.57, 3.75, 11.26], [1.46, 5.24, 11.35], [-1.46, 9.72, 11.36], [-3.57, 7.48, 12.79], [0.0, 3.74, 12.79], [1.46, 2.26, 14.24], [-1.46, 12.7, 14.24], [3.57, 3.74, 14.28], [0.0, 0.0, 15.47], [-2.1, 8.96, 15.51], [2.1, 6.0, 15.51], [0.0, 3.74, 16.96], [-3.57, 7.48, 16.96], [5.03, 6.0, 18.42], [-5.03, 8.96, 18.42], [0.0, 0.0, 18.45], [3.57, 3.74, 19.65], [1.46, 5.22, 19.68], [-1.46, 9.74, 19.68], [-3.57, 7.48, 21.14], [0.0, 3.74, 21.14], [1.46, 2.26, 22.59], [-1.46, 12.7, 22.59], [3.57, 3.74, 22.63], [7.14, 7.48, 23.82], [-2.1, 8.96, 23.86], [2.1, 6.0, 23.86], [0.0, 3.74, 25.31], [-3.57, 7.48, 25.31], [5.03, 5.98, 26.74], [-5.05, 8.96, 26.73], [-0.0, 7.48, 26.84], [3.53, 3.77, 27.77], [1.45, 5.3, 28.12], [-1.53, 9.69, 28.02], [-3.66, 7.45, 29.34], [-0.02, 3.82, 29.58], [1.51, 2.37, 31.0], [-1.49, 12.6, 30.92], [-3.54, 11.19, 30.67], [-0.01, 7.49, 7.3], [5.14, 8.98, 7.15], [-5.15, 6.0, 7.15], [-0.0, 11.22, 8.76], [3.56, 7.49, 8.47], [-2.15, 6.0, 10.02], [2.14, 8.97, 10.03], [0.0, 7.48, 10.22], [-3.57, 3.75, 11.26], [1.46, 12.72, 11.35], [-1.46, 2.24, 11.36], [3.57, 7.48, 12.79], [0.0, 11.22, 12.79], [1.46, 9.74, 14.24], [-1.46, 5.22, 14.24], [3.57, 11.22, 14.28], [0.0, 7.48, 15.47], [5.03, 8.96, 15.51], [-5.03, 6.0, 15.51], [0.0, 11.22, 16.96], [3.57, 7.48, 16.96], [-2.1, 6.0, 18.42], [2.1, 8.96, 18.42], [0.0, 7.48, 18.45], [3.57, 11.22, 19.65], [1.46, 12.7, 19.68], [-1.46, 2.26, 19.68], [3.57, 7.48, 21.14], [0.0, 11.22, 21.14], [1.46, 9.74, 22.59], [-1.46, 5.22, 22.59], [3.57, 11.22, 22.63], [0.0, 7.48, 23.82], [5.03, 8.96, 23.86], [-5.03, 6.0, 23.86], [0.0, 11.22, 25.31], [3.57, 7.48, 25.31], [-2.13, 5.98, 26.76], [2.13, 8.96, 26.77], [-0.0, 14.94, 26.84], [3.57, 11.18, 27.98], [1.42, 12.64, 28.08], [-1.39, 2.28, 28.08], [3.72, 7.49, 29.52], [-0.02, 11.09, 29.54], [1.51, 9.56, 30.83], [-1.69, 5.21, 30.93], [3.46, 11.14, 30.98], [-5.48, 8.51, 50.41], [-1.19, 2.53, 50.44], [3.08, 4.03, 47.16], [-5.48, 8.51, 47.15], [-5.48, 8.51, 43.88], [-2.62, 7.01, 43.88], [3.09, 4.02, 40.6], [-5.48, 8.51, 40.6], [-5.48, 8.48, 37.35], [-1.2, 2.51, 37.21], [2.97, 3.77, 34.03], [-5.44, 8.24, 34.19], [4.52, 7.01, 50.41], [1.66, 8.51, 50.44], [-1.2, 2.53, 47.16], [4.51, 7.02, 47.15], [4.52, 7.01, 43.88], [0.24, 12.99, 43.88], [-1.19, 2.52, 40.6], [4.52, 7.01, 40.6], [4.52, 7.04, 37.34], [1.7, 8.53, 37.33], [-0.99, 2.76, 33.73], [4.35, 7.69, 32.77], [3.09, 11.5, 50.41], [0.23, 13.0, 50.44], [-2.63, 7.02, 47.16], [3.09, 11.51, 47.15], [3.09, 11.5, 43.88], [-1.19, 2.52, 43.88], [-2.62, 7.01, 40.6], [3.09, 11.5, 40.6], [3.09, 11.52, 37.3], [0.18, 12.98, 37.26], [-2.47, 6.93, 34.14], [3.11, 11.59, 34.05], [-1.2, 10.01, 50.41], [3.09, 4.03, 50.44], [0.23, 13.0, 47.16], [-1.2, 10.01, 47.15], [-1.19, 10.0, 43.88], [1.66, 8.51, 43.88], [0.24, 12.99, 40.6], [-1.19, 10.0, 40.6], [-1.19, 9.98, 37.34], [3.12, 4.04, 37.31], [0.12, 12.92, 33.88], [-1.31, 9.96, 34.13], [0.23, 5.52, 50.41], [-2.62, 7.02, 50.44], [1.66, 8.51, 47.16], [0.23, 5.52, 47.15], [0.24, 5.51, 43.88], [3.09, 4.02, 43.88], [1.66, 8.51, 40.6], [0.24, 5.51, 40.6], [0.25, 5.51, 37.37], [-2.6, 7.0, 37.38], [1.59, 8.68, 34.04], [0.47, 5.65, 34.21]], "largest_force_eV_per_A": 0.029}, "notes_on_the_results": {"warnings": ["The joined cell has rearranged, moving an atom of Br in KBr by 1.4 Å, and another search could end elsewhere."]}, "run_times": ["structure search with the learned potential PET-MAD and D3 (156 atoms): 123 s on 16 vCPUs (Intel Xeon).", "r²SCAN+rVV10 potentials and edges of a bulk crystal in our DFT code, 2 runs (2 to 8 atoms): 4 to 8 s each on 16 vCPUs (AMD EPYC).", "HSE06 band edges of a bulk crystal in our DFT code, 2 runs (2 to 8 atoms): 13 to 16 s each on 16 vCPUs (AMD EPYC, Intel Xeon).", "r²SCAN+rVV10 relaxation of a slab in our DFT code, 3 runs (60 to 156 atoms): 23 to 288 s each on 16 vCPUs (AMD EPYC).", "r²SCAN+rVV10 single point of a slab in our DFT code, 3 runs (60 to 156 atoms): 19 to 139 s each on 16 vCPUs (AMD EPYC)."]}